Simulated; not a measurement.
{"formula": "Lu5Si3O", "space_group": "I4/mcm", "property": "orbital make-up of the electronic states", "method": {"name": "r²SCAN, with Löwdin's projections of the states", "program": "our DFT code", "known_error": "In our tests on 61 crystals, our DFT code and VASP agreed within 0.05 eV on a centre and 1 point on a share nine times in ten, but another choice of orbitals often changes a share by 10 to 60% of itself, and typically moves a centre by 0.1 eV, or by 0.3 for an early metal's d and 0.7 for a metal's p."}, "notes": ["Our DFT code projects the states on free atoms' orbitals, made orthogonal by Löwdin's method, and our own script averages over energy, so counts and shares are approximate.", "A shell's centre is the mean energy of the middle 80% of its filled states, over all its element's atoms, and its marks are the means around their 10% and 90% points. Its count includes its share of the bonds, so a formally empty shell has one too.", "What a shell has below the lowest energy that is counted, as in the 2s bands of N, O and F, is left out, so its count can be short.", "Energies are from the Fermi level, and states are counted down to −12 eV. A shell may have gaps between its marks, so its centre is a mean and needn't be a level. Weight in a distant band can pull a mark far out, and the centre too.", "Densities of states are of both spins, and are converged to about 5%, except beside narrow peaks and in dips. Those at the Fermi level are averaged over about 0.1 eV, so beside a steep edge they take in its tail.", "The rest of the states lies in shells that aren't named, such as most elements' outer s, or in no orbital, as between the atoms. Most metals' empty p shells aren't projected on, so their neighbours' counts and shares take in part of that weight.", "The d shell of Lu is wide enough to take in part of the neighbours' states, so its weight in the filled states and at the Fermi level can be too high.", "r²SCAN puts Lu's filled 4f levels too high, so their centre is too shallow.", "These states are calculated without spin–orbit coupling, which would split Lu 4f."], "caution": "The crystal's structure or ground state is in some doubt; see the notes after the results.", "values": {"filled_shells": {"Lu 5d": {"electrons_per_atom": 2.0, "centre_eV": -3.11, "lower_mark_eV": -7.5, "upper_mark_eV": -0.5}, "Lu 4f": {"electrons_per_atom": 14.0, "centre_eV": -5.13, "lower_mark_eV": -5.2, "upper_mark_eV": -5.0}, "Si 3p": {"electrons_per_atom": 3.1, "centre_eV": -2.6, "lower_mark_eV": -4.6, "upper_mark_eV": -1.3}, "O 2p": {"electrons_per_atom": 4.8, "centre_eV": -6.28, "lower_mark_eV": -6.7, "upper_mark_eV": -4.2}}, "states_at_the_fermi_level_per_eV_per_atom": 0.49, "mean_states_per_eV_per_atom_in_ranges_from_the_fermi_level": {"−1.5 to 0 eV": 0.29, "−0.3 to 0 eV": 0.36, "0 to 0.3 eV": 0.59, "0 to 1.5 eV": 0.58}, "shares_at_the_fermi_level_percent": {"Lu 5d": 83, "Si 3p": 7, "O 2p": 1, "the rest": 9}, "states_at_the_fermi_level_per_eV_per_atom_of_its_element": {"Lu 5d": 0.74, "Lu 4f": 0.002, "Si 3p": 0.096, "O 2p": 0.046}}, "structure": {"cell": {"a": 7.497, "c": 13.017}, "sites": [["Lu", "4c", 0, 0, 0], ["Lu", "16l", 0.1559, 0.6559, 0.1441], ["Si", "4a", 0, 0, 0.25], ["Si", "8h", 0.3602, 0.8602, 0], ["O", "4b", 0, 0.5, 0.25]], "relaxed_in": "r²SCAN", "starting_structure": "a guess, made by putting other elements into a known structure and scaling its cell"}, "ground_state": {"method": "r²SCAN", "program": "our DFT code", "energy_above_hull_meV_per_atom": 34, "magnetic_order": "ferromagnetic"}, "notes_on_the_results": {"notes": ["Within 1.5 eV of the Fermi level the density of states, per eV and atom and averaged over about 0.1 eV, is highest (0.73) at +0.35 eV. Within 1.5 eV of the Fermi level it is lowest (0.13) at −1.15 eV.", "The remaining notes are on the crystal's structure and ground state.", "DFT often gives a metal weak moments that the real one lacks, so this one's may not be real."]}, "run_times": {"this_property": ["Our DFT code, r²SCAN single point with density of states, 2 runs (18 atoms, 10×10×10 k-mesh for the density of states, spin-polarised): 2.1 min (6×6×6 k-mesh) and 3.6 min (9×9×9 k-mesh) on 16 vCPUs (AMD EPYC)."]}}